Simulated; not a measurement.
{"material": "R3m MoS₂(0001) on Pm-3m PbTiO₃(100)", "family": "junctions of semiconductors and insulators", "design": {"substrate": "PbTiO3 Pm-3m", "film": "MoS2 R3m", "fit": 1}, "method": "One abrupt interface between two stoichiometric slabs in vacuum, at 0 K, with the film strained to the substrate. Indices are on the axes of each space group's standard setting. Each crystal was relaxed beforehand in r²SCAN+rVV10 in VASP. The learned potential PET-MAD ranked its faces and endings, and with D3 chose the arrangement, and but for magnetic metals and some other magnets set the film's thinning and inner displacements and each slab's far face, which DFT holds as they are. r²SCAN+rVV10 in our DFT code (PAW, 480 eV, dipole correction) relaxed up to 6 Å on each side of the interface, and the same atoms of each slab alone, for up to three pairs of endings. The values are those of the pair with the highest work of separation less the cost of its two cuts, which is the potential's less what the bare slabs gain in DFT. Band edges are those of the unstrained bulk crystals in HSE06, plus any spin–orbit shift from r²SCAN in VASP, lined up by the atoms' potentials in each slab's middle, and followed to the interface along any field there.", "check_against_measurements": {"summary": "The valence offsets were compared with published measurements on 103 pairs, whatever face was measured, and the conduction offsets on 40, many of them derived from measured gaps. They were 0.91 and 0.93 eV off (root mean square). Half of the valence offsets were within 0.38 eV, but 19 missed by over 1 eV, and the worst by 3.9 eV. Sorted afterwards, those with a face that is said to be made neutral by a partly filled plane, or with a warning of a field, did no better than predicting no change, and those with a gap of over 6 eV were about 1.2 eV off. The work and the dipole are unchecked. About a fifth of the library was added after this comparison: most of its magnets, ordered alloys and semimetals, every crystal of over 24 atoms, and those with Pr, Nd or a noble gas.", "properties": {"valence offset": {"bar": "missed, with a mean error in a change of 0.92 eV, against a bar of 0.35 and 1.76 for predicting no change", "least_change_taken_as_resolved": "0.95 eV"}, "conduction offset": {"bar": "missed, with a mean error in a change of 0.70 eV, against a bar of 0.35 and 1.42 for predicting no change", "least_change_taken_as_resolved": "0.95 eV"}}}, "known_limit": "Our DFT code often warns that a k-mesh, which is shifted off Γ, lacks the crystal's symmetry. For 107 bulk crystals with that warning, the HSE06 gaps were within 0.1 eV of VASP's. Its effect on the slabs is untested.", "warnings": ["Nothing tests how far the two crystals would react in time, or whether this interface could be grown. Other faces, endings or oxygen contents can give very different values."], "substrate": {"formula": "PbTiO3", "space_group": "Pm-3m", "lattice_lengths_A": [3.93, 3.93, 3.93], "face": "(100)", "cells_in_the_ending": 1, "outer_planes_before_relaxing": "TiO₂, PbO at 2.0 Å", "on_the_relaxed_bare_face": "each element's outermost atom lies at a depth of 0.0 Å for O, 0.1 Å for Ti and 1.8 Å for Pb", "hse06_gap_eV": 2.71, "r2scan_rvv10_gap_without_spin_orbit_coupling_eV": 1.91, "spin_orbit_coupling_included": true, "bare_ionisation_energy_eV": 6.34, "bare_electron_affinity_eV": 3.63}, "film": {"formula": "MoS2", "space_group": "R3m", "lattice_lengths_A": [3.178, 3.178, 18.608], "face": "(0001)", "cells_in_the_ending": 1, "outer_planes_before_relaxing": "S, Mo at 1.6 Å", "on_the_relaxed_bare_face": "each element's outermost atom lies at a depth of 0.0 Å for S and 1.5 Å for Mo", "note": "The lattice lengths are the unstrained crystal's, and the bare levels the strained film's.", "hse06_gap_eV": 1.41, "r2scan_rvv10_gap_without_spin_orbit_coupling_eV": 1.02, "spin_orbit_coupling_included": true, "bare_ionisation_energy_eV": 5.87, "bare_electron_affinity_eV": 4.46}, "fit": "5 cells of MoS₂(0001) on 3 of PbTiO₃(100), with [10-10] along [011], in 46.3 Å² and 135 atoms; the film is strained by +4.9% and +1.0% in the plane and −1.1% along its normal", "values": {"valence_offset_eV": 0.3, "conduction_offset_eV": -0.99, "work_of_separation_J_per_m2": 0.5, "shortest_distance_across_A": 2.85, "interface_dipole_eV": -0.17, "alignment": "straddling (type I), with the lower conduction edge in MoS₂ and the higher valence edge in MoS₂"}, "standard_errors": {}, "definitions": {"valence_offset_eV": "The film's valence edge less the substrate's.", "conduction_offset_eV": "The film's conduction edge less the substrate's.", "work_of_separation_J_per_m2": "The energy to part the interface into two relaxed slabs, with the film still strained.", "shortest_distance_across_A": "The shortest distance between an atom of the substrate and one of the film.", "interface_dipole_eV": "How far joining raises the film's levels against the substrate's, from where a common vacuum level puts them."}, "search": ["the learned potential PET-MAD, with D3's dispersion, relaxed 32 placings of 2 pairs of endings, and has a work of separation of 0.64 J/m² for this one", "PbTiO₃ ends, before relaxing and in one cell of its face, in TiO₂, PbO at 2.0 Å", "MoS₂ ends, before relaxing and in one cell of its face, in S, Mo at 1.6 Å"], "other_endings": ["in the same DFT with PbTiO₃ ending in PbO, TiO₂ at 2.0 Å, which ranks 0.11 J/m² behind: valence offset −0.38 eV, conduction offset −1.68 eV, dipole +0.27 eV and work of separation 0.39 J/m², with a bare ionisation energy of 5.22 eV for PbTiO₃ and S–Pb nearest across (its joined cell's furthest atom, of Pb, moved 0.41 Å)"], "bonding": "shortest distance across 2.85 Å (S–Ti, the film's atom first); contacts within 1.17 times their covalent radii and 0.7 Å of both atoms' shortest: S–Ti 6.5 per nm² at 2.85–3.07 Å", "structure": {"cell_A": [[3.93, 3.93, 0.0], [-7.859, 3.93, 0.0], [0.0, 0.0, 56.0]], "symbols": "Pb O Ti O O Pb O Ti O O Pb O Ti O O Pb O Ti O O Pb O Ti O O Pb O Ti O O Pb O Ti O O Pb O Ti O O Pb O Ti O O Pb O Ti O O Pb O Ti O O Pb O Ti O O Pb O Ti O O Pb O Ti O O Pb O Ti O O S Mo S S Mo S S Mo S S Mo S S Mo S S Mo S S Mo S S Mo S S Mo S S Mo S S Mo S S Mo S S Mo S S Mo S S Mo S S Mo S S Mo S S Mo S S Mo S S Mo S", "substrate_atoms": 75, "positions_from_the_learned_potential_A": [[-3.49, 3.98, 7.12], [-2.1, 5.89, 7.11], [-1.84, 5.92, 8.98], [-3.97, 5.86, 9.03], [-2.09, 3.92, 8.99], [-3.72, 3.96, 11.04], [-2.05, 5.88, 11.01], [-1.96, 5.89, 12.97], [-3.93, 5.89, 12.97], [-1.96, 3.93, 12.97], [-3.93, 3.93, 14.93], [-1.96, 5.89, 14.93], [-1.96, 5.89, 16.9], [-3.93, 5.89, 16.9], [-1.96, 3.93, 16.9], [-3.93, 3.93, 18.86], [-1.96, 5.89, 18.86], [-2.04, 5.97, 20.8], [-3.89, 5.85, 20.79], [-1.92, 3.89, 20.8], [-4.03, 4.04, 22.96], [-1.92, 5.85, 22.8], [-2.05, 5.98, 24.64], [-3.88, 5.84, 24.75], [-1.92, 3.88, 24.72], [-7.42, 3.98, 7.12], [1.83, 1.96, 7.11], [-5.77, 5.92, 8.98], [-0.04, 1.93, 9.03], [-6.02, 3.92, 8.99], [-7.65, 3.96, 11.04], [1.88, 1.95, 11.01], [-5.89, 5.89, 12.97], [0.0, 1.96, 12.97], [-5.89, 3.93, 12.97], [0.0, 0.0, 14.93], [-5.89, 5.89, 14.93], [-5.89, 5.89, 16.9], [0.0, 1.96, 16.9], [-5.89, 3.93, 16.9], [0.0, 0.0, 18.86], [-5.89, 5.89, 18.86], [1.9, 2.03, 20.8], [0.04, 1.91, 20.79], [-5.85, 3.89, 20.79], [-0.12, 0.13, 22.92], [-5.84, 5.83, 22.8], [1.88, 2.06, 24.63], [0.04, 1.9, 24.72], [-5.84, 3.88, 24.75], [0.44, 3.98, 7.12], [-2.1, 1.96, 7.11], [-1.84, 1.99, 8.98], [-0.04, 5.86, 9.03], [1.84, 3.92, 8.99], [0.21, 3.96, 11.04], [-2.05, 1.95, 11.01], [-1.96, 1.96, 12.97], [-0.0, 5.89, 12.97], [1.96, 3.93, 12.97], [0.0, 3.93, 14.93], [-1.96, 1.96, 14.93], [-1.96, 1.96, 16.9], [-0.0, 5.89, 16.9], [1.96, 3.93, 16.9], [0.0, 3.93, 18.86], [-1.96, 1.96, 18.86], [-2.03, 2.04, 20.8], [0.04, 5.84, 20.8], [2.01, 3.89, 20.8], [-0.1, 4.06, 22.92], [-1.91, 1.92, 22.79], [-2.04, 2.05, 24.65], [0.06, 5.84, 24.7], [2.02, 3.89, 24.7], [1.09, 2.79, 48.89], [2.41, 4.1, 47.36], [1.09, 2.79, 45.83], [-6.22, 4.91, 42.81], [-4.9, 6.23, 41.28], [-6.22, 4.91, 39.75], [-4.91, 6.22, 36.67], [1.12, 2.82, 35.14], [-4.91, 6.22, 33.61], [1.12, 2.83, 30.6], [2.46, 4.13, 29.07], [1.16, 2.79, 27.56], [-1.27, 5.14, 48.89], [-3.88, 2.53, 47.36], [-1.27, 5.14, 45.83], [-0.72, 3.34, 42.81], [0.6, 4.65, 41.28], [-0.72, 3.33, 39.75], [0.59, 4.65, 36.67], [-1.23, 5.18, 35.14], [0.59, 4.64, 33.61], [-1.22, 5.17, 30.59], [-3.85, 2.57, 29.07], [-1.26, 5.21, 27.55], [-2.05, 2.0, 48.89], [-0.74, 3.32, 47.36], [-2.05, 2.0, 45.83], [2.43, 4.12, 42.81], [-0.19, 1.51, 41.28], [2.42, 4.12, 39.75], [-0.19, 1.5, 36.67], [-2.02, 2.03, 35.14], [-0.19, 1.5, 33.61], [-2.01, 2.04, 30.58], [-0.7, 3.35, 29.04], [-2.02, 2.02, 27.53], [-3.63, 7.5, 48.89], [-6.24, 4.89, 47.36], [-3.63, 7.5, 45.83], [-3.07, 5.69, 42.81], [-5.69, 3.08, 41.28], [-3.08, 5.69, 39.75], [-5.69, 3.07, 36.67], [-3.59, 7.54, 35.14], [-5.7, 3.07, 33.61], [-3.6, 7.54, 30.63], [-6.19, 4.91, 29.1], [-3.58, 7.54, 27.57], [-4.41, 4.36, 48.89], [-3.1, 5.68, 47.36], [-4.41, 4.36, 45.83], [-3.86, 2.55, 42.81], [-2.54, 3.87, 41.28], [-3.86, 2.55, 39.75], [-2.55, 3.86, 36.67], [-4.38, 4.39, 35.14], [-2.55, 3.86, 33.61], [-4.37, 4.38, 30.63], [-3.07, 5.71, 29.1], [-4.37, 4.4, 27.57]], "relaxed_positions_A": [[-3.49, 3.98, 7.12], [-2.1, 5.89, 7.11], [-1.84, 5.92, 8.98], [-3.97, 5.86, 9.03], [-2.09, 3.92, 8.99], [-3.72, 3.96, 11.04], [-2.05, 5.88, 11.01], [-1.96, 5.89, 12.97], [-3.93, 5.89, 12.97], [-1.96, 3.93, 12.97], [-3.93, 3.93, 14.93], [-1.96, 5.89, 14.93], [-1.96, 5.89, 16.9], [-3.93, 5.89, 16.9], [-1.96, 3.93, 16.9], [-3.93, 3.93, 18.86], [-1.96, 5.89, 18.86], [-2.03, 5.96, 20.78], [-3.89, 5.85, 20.8], [-1.92, 3.9, 20.81], [-4.02, 4.02, 22.96], [-1.92, 5.85, 22.81], [-2.03, 5.97, 24.64], [-3.88, 5.84, 24.77], [-1.91, 3.88, 24.74], [-7.42, 3.98, 7.12], [1.83, 1.96, 7.11], [-5.77, 5.92, 8.98], [-0.04, 1.93, 9.03], [-6.02, 3.92, 8.99], [-7.65, 3.96, 11.04], [1.88, 1.95, 11.01], [-5.89, 5.89, 12.97], [0.0, 1.96, 12.97], [-5.89, 3.93, 12.97], [0.0, 0.0, 14.93], [-5.89, 5.89, 14.93], [-5.89, 5.89, 16.9], [0.0, 1.96, 16.9], [-5.89, 3.93, 16.9], [0.0, 0.0, 18.86], [-5.89, 5.89, 18.86], [1.9, 2.03, 20.78], [0.04, 1.92, 20.81], [-5.85, 3.89, 20.8], [-0.1, 0.11, 22.93], [-5.84, 5.84, 22.81], [1.89, 2.04, 24.63], [0.05, 1.9, 24.74], [-5.83, 3.88, 24.78], [0.44, 3.98, 7.12], [-2.1, 1.96, 7.11], [-1.84, 1.99, 8.98], [-0.04, 5.86, 9.03], [1.84, 3.92, 8.99], [0.21, 3.96, 11.04], [-2.05, 1.95, 11.01], [-1.96, 1.96, 12.97], [0.0, 5.89, 12.97], [1.96, 3.93, 12.97], [0.0, 3.93, 14.93], [-1.96, 1.96, 14.93], [-1.96, 1.96, 16.9], [0.0, 5.89, 16.9], [1.96, 3.93, 16.9], [0.0, 3.93, 18.86], [-1.96, 1.96, 18.86], [-2.03, 2.03, 20.79], [0.04, 5.85, 20.81], [2.01, 3.89, 20.81], [-0.1, 4.03, 22.92], [-1.91, 1.91, 22.8], [-2.03, 2.04, 24.65], [0.06, 5.84, 24.73], [2.03, 3.88, 24.73], [1.06, 2.75, 48.9], [2.38, 4.07, 47.37], [1.06, 2.75, 45.84], [-6.24, 4.87, 42.81], [-4.93, 6.19, 41.28], [-6.25, 4.87, 39.75], [-4.93, 6.18, 36.68], [1.1, 2.79, 35.15], [-4.94, 6.18, 33.62], [1.12, 2.82, 30.56], [2.46, 4.13, 29.04], [1.16, 2.8, 27.52], [-1.29, 5.11, 48.9], [-3.91, 2.5, 47.37], [-1.29, 5.11, 45.84], [-0.74, 3.3, 42.81], [0.57, 4.62, 41.28], [-0.74, 3.3, 39.75], [0.57, 4.61, 36.68], [-1.26, 5.14, 35.15], [0.57, 4.61, 33.62], [-1.22, 5.17, 30.55], [-3.85, 2.57, 29.03], [-1.25, 5.2, 27.51], [-2.08, 1.97, 48.9], [-0.76, 3.28, 47.37], [-2.08, 1.97, 45.84], [2.4, 4.09, 42.81], [-0.21, 1.48, 41.28], [2.4, 4.09, 39.75], [-0.22, 1.47, 36.68], [-2.05, 2.0, 35.15], [-0.22, 1.47, 33.62], [-2.01, 2.04, 30.54], [-0.69, 3.35, 29.01], [-2.01, 2.02, 27.5], [-3.65, 7.47, 48.9], [-6.26, 4.86, 47.37], [-3.65, 7.47, 45.84], [-3.1, 5.66, 42.81], [-5.71, 3.05, 41.28], [-3.1, 5.66, 39.75], [-5.72, 3.04, 36.68], [-3.62, 7.5, 35.15], [-5.72, 3.04, 33.62], [-3.59, 7.53, 30.58], [-6.19, 4.91, 29.06], [-3.58, 7.54, 27.52], [-4.44, 4.32, 48.9], [-3.12, 5.64, 47.37], [-4.44, 4.32, 45.84], [-3.89, 2.52, 42.81], [-2.57, 3.83, 41.28], [-3.89, 2.52, 39.75], [-2.58, 3.83, 36.68], [-4.4, 4.36, 35.15], [-2.58, 3.82, 33.62], [-4.37, 4.38, 30.58], [-3.06, 5.71, 29.06], [-4.37, 4.39, 27.52]], "largest_force_eV_per_A": 0.024}, "run_times": ["structure search with the learned potential PET-MAD and D3 (135 atoms): 289 s on 16 vCPUs (AMD EPYC).", "r²SCAN+rVV10 potentials and edges of a bulk crystal in our DFT code, 2 runs (3 to 5 atoms): 7 to 9 s each on 16 vCPUs (AMD EPYC).", "HSE06 band edges of a bulk crystal in our DFT code, 2 runs (3 to 5 atoms): 5 to 17 s each on 16 vCPUs (AMD EPYC).", "r²SCAN+rVV10 relaxation of a slab in our DFT code, 5 runs (60 to 135 atoms): 51 to 548 s each on 16 vCPUs (AMD EPYC, Intel Xeon).", "r²SCAN+rVV10 single point of a slab in our DFT code, 5 runs (60 to 135 atoms): 29 to 319 s each on 16 vCPUs (AMD EPYC, Intel Xeon)."]}